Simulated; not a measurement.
{"subject": "Segregation of Zn to the Σ9 (111)/(-1-15)[1-10] asymmetric tilt boundary of Cu (fcc)", "series": ["Guests at the Σ9 (111)/(-1-15)[1-10] asymmetric tilt boundary of Cu (fcc), in which the guest changes", "Zn at the grain boundaries of Cu (fcc), in which the boundary changes", "Zn at the Σ9 (111)/(-1-15)[1-10] asymmetric tilt boundary of fcc metals, in which the host changes"], "method": "Plane-wave PAW r²SCAN, at a cutoff of 450 eV, with no spin–orbit coupling, zero-point energy or entropy. The periodic cell has 216 sites and one guest for every 1.00 nm² of the boundary, 7.6 Å from its images. Its size is fixed, and its second boundary, whose atoms are held, is 13.3 Å away. The learned potential PET-MAD proposed forms at the boundary from 36 starts. r²SCAN relaxed 10 of those forms, mostly the likeliest to be lowest. The perfect crystal, in a cell of 108 sites, was searched likewise. The starts had the guest both on sites and in holes, and an atom that it replaces goes to the perfect crystal. A guest beside a vacancy wasn't tried, and a large one may lie lower there. Relaxations ran to 0.015 eV/Å, looser than the program's default, on 3 k-points with a Gaussian smearing of 0.25 eV. Each energy is a single point on 24 k-points, at a smearing of 0.15 eV, with a search for lower electronic states, extrapolated to no smearing. In those the program solves a few k-points and interpolates to the rest, which isn't its default, and the search's trials take a coarser mesh. The other cells' meshes are about as dense. The other methods are such single points on r²SCAN's lowest structures, scaled to their own volume of Cu: PBEsol (360 eV, lengths × 0.9964) and RPBE (360 eV, lengths × 1.0269). Neighbours are an element's atoms up to 1.25 times as far as its nearest. A segregation energy is a form's energy less that of the guest's lowest form in the perfect crystal, so a negative one means that the boundary binds it. Whether the guest would dissolve or precipitate isn't tested.", "known_errors": "In our tests on 14 cases in metals, twice the area moved the lowest segregation energy by 0.04 eV on average (6% of the mean size, and at most 0.20 eV), and the change in the work of separation by 0.05 eV on average (5% of the mean size, and at most 0.39 eV). Harder searches on other potentials found a form over 0.05 eV lower, in the bulk or at the boundary, in none of 40 random cases, and on the faces in 1 of 40.", "lab_check": "This sort missed its lab check, of segregation energies in metals. Differences between guests' enthalpies in one metal were off by 0.43 eV, or 139% of their measured size. The median of three of our higher-energy boundaries stood for a polycrystal. Ours is the lowest site's energy at 0 K, while a measurement is made hot, and averages over many sites.", "clean_boundary": {"method": "r²SCAN", "crystal": "fcc", "sigma": 9, "disorientation_deg": 38.94, "energy_J_m2": 0.731, "excess_volume_A": 0.14, "work_of_separation_J_m2": 2.71, "roomiest_hole_radius_A": 1.91, "roomiest_hole_radius_in_the_bulk_A": 1.79, "repeat_in_coincidence_cells": 2, "found_by": "A search of 11,649 trials on interatomic potentials, ranked by the learned PET-MAD, varied the grains' slide, the boundary's number of atoms and its repeat, at the crystal's composition. r²SCAN relaxed the lowest candidates, and this is the lowest of those that ended soundly, or the simplest that ties with it. Another form lies within 3% of its energy. A candidate whose thin grains transformed to their middles fell lower, so this form is metastable in this cell."}, "in_the_perfect_crystal": [{"form": "in place of Cu", "r²SCAN": {"site_without_the_guest": {"neighbours": "12 Cu at a mean 2.53 Å", "Voronoi_volume_A3": 11.4}, "guest_to_neighbours_A": {"Cu": [2.54, 2.54, 2.54, 2.54, 2.54, 2.54, 2.54, 2.54, 2.54, 2.54, 2.54, 2.54]}, "guest_Voronoi_volume_A3": 11.6, "largest_move_of_the_host_A": 0.02, "guest_Bader_charge_e": 0.24}}], "at_the_boundary": [{"form": "in place of Cu, 1.1 Å from the plane (the roomiest site)", "such_places_per_nm2": 3.01, "r²SCAN": {"site_without_the_guest": {"neighbours": "13 Cu at a mean 2.64 Å", "Voronoi_volume_A3": 12.6}, "guest_to_neighbours_A": {"Cu": [2.54, 2.54, 2.54, 2.54, 2.59, 2.6, 2.61, 2.61, 2.76, 2.76, 2.83, 2.83, 2.9]}, "guest_Voronoi_volume_A3": 12.9, "largest_move_of_the_host_A": 0.05, "guest_Bader_charge_e": 0.26, "segregation_energy_eV": -0.12}}, {"form": "in place of Cu, 1.0 Å from the plane", "such_places_per_nm2": 3.01, "r²SCAN": {"site_without_the_guest": {"neighbours": "13 Cu at a mean 2.64 Å", "Voronoi_volume_A3": 12.4}, "guest_to_neighbours_A": {"Cu": [2.48, 2.49, 2.54, 2.54, 2.55, 2.55, 2.58, 2.58, 2.78, 2.78, 2.83, 2.84, 3.06]}, "guest_Voronoi_volume_A3": 12.6, "largest_move_of_the_host_A": 0.04, "guest_Bader_charge_e": 0.26, "segregation_energy_eV": -0.09}}, {"form": "in place of Cu, 1.4 Å from the plane", "such_places_per_nm2": 3.01, "r²SCAN": {"site_without_the_guest": {"neighbours": "12 Cu at a mean 2.59 Å", "Voronoi_volume_A3": 12.1}, "guest_to_neighbours_A": {"Cu": [2.44, 2.49, 2.49, 2.54, 2.54, 2.58, 2.59, 2.64, 2.64, 2.75, 2.84, 2.85]}, "guest_Voronoi_volume_A3": 12.5, "largest_move_of_the_host_A": 0.09, "guest_Bader_charge_e": 0.27, "segregation_energy_eV": -0.06}}, {"form": "in place of Cu, 1.2 Å from the plane", "such_places_per_nm2": 3.01, "r²SCAN": {"site_without_the_guest": {"neighbours": "13 Cu at a mean 2.63 Å", "Voronoi_volume_A3": 12.3}, "guest_to_neighbours_A": {"Cu": [2.44, 2.48, 2.48, 2.54, 2.54, 2.6, 2.6, 2.71, 2.71, 2.79, 2.82, 2.82, 2.92]}, "guest_Voronoi_volume_A3": 12.6, "largest_move_of_the_host_A": 0.04, "guest_Bader_charge_e": 0.27, "segregation_energy_eV": -0.06}}, {"form": "in place of Cu, 3.2 Å from the plane", "such_places_per_nm2": 3.01, "r²SCAN": {"site_without_the_guest": {"neighbours": "12 Cu at a mean 2.59 Å", "Voronoi_volume_A3": 12.1}, "guest_to_neighbours_A": {"Cu": [2.44, 2.48, 2.49, 2.54, 2.54, 2.62, 2.62, 2.63, 2.64, 2.75, 2.77, 2.78, 3.01]}, "guest_Voronoi_volume_A3": 12.4, "largest_move_of_the_host_A": 0.05, "guest_Bader_charge_e": 0.27, "segregation_energy_eV": -0.05}}, {"form": "in place of Cu, 0.7 Å from the plane", "such_places_per_nm2": 3.01, "r²SCAN": {"site_without_the_guest": {"neighbours": "11 Cu at a mean 2.52 Å", "Voronoi_volume_A3": 11.8}, "guest_to_neighbours_A": {"Cu": [2.41, 2.46, 2.54, 2.54, 2.54, 2.55, 2.56, 2.58, 2.58, 2.61, 2.61]}, "guest_Voronoi_volume_A3": 12.1, "largest_move_of_the_host_A": 0.05, "guest_Bader_charge_e": 0.24, "segregation_energy_eV": -0.04}}, {"form": "in place of Cu, 0.4 Å from the plane (the tightest site)", "such_places_per_nm2": 3.01, "r²SCAN": {"site_without_the_guest": {"neighbours": "11 Cu at a mean 2.47 Å", "Voronoi_volume_A3": 11.0}, "guest_to_neighbours_A": {"Cu": [2.43, 2.43, 2.43, 2.44, 2.47, 2.48, 2.48, 2.54, 2.54, 2.55, 2.55]}, "guest_Voronoi_volume_A3": 11.2, "largest_move_of_the_host_A": 0.05, "guest_Bader_charge_e": 0.2, "segregation_energy_eV": 0.04}}], "lowest_form": {"segregation_energy_eV": {"r²SCAN": -0.12, "PBEsol": -0.13, "RPBE": -0.11}, "agreement": "The methods agree on the sign. In r²SCAN, PBEsol and RPBE the boundary binds the guest. They span 0.02 eV, or 15% of the largest."}, "cohesion": {"method": "The cell is parted at the weakest cut that was found for the clean boundary (others may be as weak) by 13 Å of vacuum, with a dipole correction, and relaxed. The change in the work of separation is the guest's energy on the faces less that in its lowest form at the boundary (Rice and Wang's measure), so a positive one strengthens it and a negative one embrittles it. This is ideal brittle parting, with no plasticity, and it matters only as far as the guest gathers there. r²SCAN relaxed 7 of the potential's forms on the faces.", "lab_check": "This sort passed its lab check, of the sign of a guest's effect on cohesion in metals. Most of those measurements are loose, and the size of the change is unchecked.", "with_the_guest_in_its_lowest_form_on_or_just_under_either_face": {"form": "in place of Cu, in the outermost plane of a face", "r²SCAN": {"site_without_the_guest": {"neighbours": "7 Cu at a mean 2.49 Å"}, "guest_to_neighbours_A": {"Cu": [2.49, 2.49, 2.52, 2.52, 2.53, 2.54, 2.61]}, "largest_move_of_the_host_A": 0.04, "guest_Bader_charge_e": 0.17, "change_in_work_function_eV": -0.02, "segregation_energy_eV": -0.29}, "change_in_work_of_separation_eV_per_guest": {"r²SCAN": -0.17, "PBEsol": -0.18, "RPBE": -0.14}, "at_this_coverage": {"r²SCAN": {"J_m2": -0.03, "percent_of_the_clean_work": -1.0}}, "agreement": "The methods agree on the sign. In r²SCAN, PBEsol and RPBE it lowers the work of separation of the boundary. They span 0.04 eV, or 22% of the largest."}, "with_the_guest_left_where_that_cut_finds_it": {"form": "in place of Cu, 0.2 Å beyond the outermost plane of a face", "r²SCAN": {"site_without_the_guest": {"neighbours": "9 Cu at a mean 2.52 Å"}, "guest_to_neighbours_A": {"Cu": [2.54, 2.54, 2.55, 2.55, 2.55, 2.55, 2.63, 2.63, 2.64]}, "largest_move_of_the_host_A": 0.05, "guest_Bader_charge_e": 0.19, "change_in_work_function_eV": -0.01, "segregation_energy_eV": -0.24}, "change_in_work_of_separation_eV_per_guest": {"r²SCAN": -0.12, "PBEsol": -0.12, "RPBE": -0.09}, "at_this_coverage": {"r²SCAN": {"J_m2": -0.02, "percent_of_the_clean_work": -0.7}}, "agreement": "The methods agree on the sign. In r²SCAN, PBEsol and RPBE it lowers the work of this parting, which isn't the easiest. They span 0.03 eV, or 25% of the largest."}}, "structure": {"about": "The lowest form at the boundary, relaxed in r²SCAN, in Å, from the guest outwards. The boundary is normal to z.", "cell": [[7.585, 0.0, 0.0], [0.0, 13.138, 0.0], [0.0, 6.147, 25.054]], "atoms": "Zn 0.00 0.00 0.00; Cu 2.54 -0.01 -0.01; Cu -2.54 -0.01 -0.01; Cu 1.27 2.15 -0.47; Cu -1.27 2.15 -0.47; Cu -1.27 -2.21 -0.46; Cu 1.27 -2.21 -0.46; Cu -1.27 -1.40 1.81; Cu 1.28 -1.40 1.81; Cu 1.27 0.64 -2.37; Cu -1.27 0.64 -2.37; Cu 1.26 1.00 2.32; Cu -1.28 1.00 2.32; Cu 0.00 -1.50 -2.48; Cu -0.01 2.93 1.45; Cu 0.00 2.88 -2.50; Cu 2.53 -1.50 -2.46; Cu -2.53 -1.50 -2.46; Cu 0.00 -0.63 3.85; Cu 2.52 2.93 1.45; Cu -2.54 2.93 1.45; Cu -1.26 -3.89 1.44; Cu 1.26 -3.89 1.44; Cu 3.79 2.14 -0.46; Cu -3.79 -2.21 -0.46; Cu -3.79 -1.39 1.80; Cu 0.00 -4.39 -0.56; Cu 0.00 4.42 -0.50; Cu 0.00 -3.02 3.29; Cu 3.79 0.64 -2.35; Cu 3.79 0.99 2.30; Cu 2.53 2.88 -2.50; Cu -2.53 2.88 -2.50; Cu 2.53 -0.63 3.85; Cu -2.53 -0.63 3.85; Cu -1.26 -3.69 -2.56; Cu 1.26 -3.69 -2.56; Cu -0.01 1.39 -4.48; Cu 1.26 -0.78 -4.51; Cu -1.27 -0.78 -4.51; Cu -0.01 1.71 4.52; Cu 1.25 3.48 3.43; Cu -1.27 3.48 3.43; Cu -2.53 -4.39 -0.56; Cu 2.53 -4.39 -0.56; Cu -2.53 4.42 -0.50; Cu 2.53 4.42 -0.50; Cu -2.53 -3.02 3.29; Cu 2.53 -3.02 3.29; Cu 2.52 1.39 -4.48; Cu -2.54 1.39 -4.48; Cu 2.52 1.71 4.52; Cu 0.00 -2.97 -4.57; Cu -2.54 1.71 4.52; Cu 1.26 5.11 1.58; Cu -1.27 5.11 1.58; Cu -3.79 -3.89 1.43; Cu 1.26 5.09 -2.53; Cu -1.27 5.09 -2.53; Cu -3.79 -3.68 -2.56; Cu 1.26 -2.33 5.29; Cu -1.27 -2.33 5.29; Cu 1.26 3.60 -4.55; Cu -1.27 3.60 -4.55; Cu 3.79 -0.78 -4.51; Cu 2.52 -2.97 -4.57; Cu -2.53 -2.97 -4.57; Cu 1.26 0.07 5.94; Cu -1.27 0.07 5.94; Cu 3.78 3.48 3.43; Cu 0.00 -5.90 2.13; Cu 0.00 -5.90 -2.51; Cu 3.78 5.11 1.58; Cu -0.01 -0.06 -6.57; Cu -1.26 -6.50 -0.31; Cu 1.27 -6.50 -0.31; Cu 1.26 -4.87 4.33; Cu -1.27 -4.87 4.33; Cu 2.53 -5.90 2.13; Cu -2.53 -5.90 2.13; Cu 3.79 5.09 -2.53; Cu -0.01 4.26 5.39; Cu 2.53 -5.90 -2.51; Cu -2.53 -5.90 -2.51; Cu 3.79 -2.33 5.29; Cu 3.79 3.60 -4.55; Cu 1.26 2.12 -6.56; Cu -1.27 2.12 -6.56; Cu 1.26 -5.17 -4.59; Cu -1.27 -5.17 -4.59; Cu 2.52 -0.06 -6.57; Cu 3.78 0.07 5.94; Cu -2.54 -0.06 -6.57; Cu 1.26 -2.25 -6.59; Cu -1.27 -2.25 -6.59; Cu 1.25 2.49 6.58; Cu -1.28 2.49 6.58; Cu -1.26 5.88 3.89; Cu 1.27 5.88 3.89; Cu 2.52 4.26 5.39; Cu -2.54 4.26 5.39; Cu -0.01 -1.60 7.33; Cu -3.79 -6.50 -0.31; Cu 3.79 -4.87 4.33; Cu -0.01 -4.11 6.46; Cu 3.78 2.12 -6.56; Cu 3.79 -5.16 -4.59; Cu -0.01 4.32 -6.62; Cu 2.52 -1.60 7.33; Cu -2.54 -1.60 7.33; Cu 3.78 -2.25 -6.59; Cu 3.78 2.49 6.58; Cu -0.01 -4.44 -6.65; Cu -3.79 5.88 3.89; Cu -0.01 0.82 7.98; Cu 2.52 -4.11 6.46; Cu -2.54 -4.11 6.46; Cu 2.52 4.32 -6.62; Cu -2.54 4.32 -6.62; Cu 2.52 -4.44 -6.65; Cu -2.54 -4.44 -6.65; Cu 2.52 0.82 7.98; Cu -2.54 0.82 7.98; Cu -0.01 -7.34 -4.61; Cu -0.01 -1.54 -8.60; Cu 1.25 0.68 -8.65; Cu -1.28 0.68 -8.65; Cu -0.01 6.66 5.92; Cu 2.52 -7.34 -4.61; Cu -2.53 -7.34 -4.61; Cu 1.26 5.00 7.44; Cu -1.27 5.00 7.44; Cu -0.01 2.83 -8.63; Cu 2.52 -1.54 -8.60; Cu -2.54 -1.54 -8.60; Cu -0.01 3.22 8.62; Cu 1.25 -3.37 8.51; Cu -1.28 -3.37 8.51; Cu 2.52 6.66 5.92; Cu -2.53 6.66 5.92; Cu 2.52 2.83 -8.63; Cu -2.54 2.83 -8.63; Cu 3.78 0.68 -8.65; Cu 1.26 -6.60 -6.69; Cu -1.27 -6.60 -6.69; Cu 1.25 -0.81 9.40; Cu -1.27 -0.81 9.40; Cu 1.25 -3.73 -8.69; Cu 2.51 3.22 8.62; Cu -1.28 -3.72 -8.69; Cu -2.54 3.22 8.62; Cu 3.78 5.00 7.44; Cu 3.78 -3.37 8.51; Cu 3.79 -6.60 -6.69; Cu 3.78 -0.81 9.40; Cu 3.78 -3.72 -8.69; Cu 1.25 1.52 10.07; Cu -1.28 1.52 10.07; Cu -0.01 -5.86 -8.82; Cu 1.25 -0.83 -10.60; Cu -1.28 -0.83 -10.60; Cu -0.01 -2.59 10.46; Cu 3.78 1.52 10.07; Cu 2.52 -5.86 -8.81; Cu -2.54 -5.86 -8.81; Cu -0.02 1.28 -10.83; Cu 1.25 7.37 7.99; Cu -1.28 7.37 7.99; Cu 2.52 -2.59 10.46; Cu -2.54 -2.59 10.46; Cu -0.02 -3.01 -10.69; Cu -0.01 5.76 9.58; Cu 2.51 1.28 -10.83; Cu -2.55 1.28 -10.83; Cu 3.78 -0.83 -10.60; Cu 1.25 3.50 -10.66; Cu -1.28 3.50 -10.66; Cu 1.25 3.91 10.61; Cu -1.28 3.91 10.61; Cu 2.51 -3.01 -10.69; Cu -2.55 -3.01 -10.69; Cu 2.52 5.76 9.58; Cu -2.54 5.76 9.58; Cu 3.78 7.37 7.99; Cu -0.02 -0.08 11.62; Cu 3.78 3.50 -10.66; Cu 2.51 -0.08 11.62; Cu -2.55 -0.08 11.62; Cu 3.78 3.91 10.61; Cu 1.25 -8.09 -8.68; Cu -1.28 -8.09 -8.68; Cu -0.02 2.30 12.11; Cu 1.25 -5.21 -11.12; Cu -1.28 -5.21 -11.12; Cu 3.78 -8.09 -8.68; Cu 2.51 2.30 12.11; Cu -2.55 2.30 12.11; Cu 1.25 -2.03 12.43; Cu -1.28 -2.03 12.43; Cu 3.78 -5.21 -11.12; Cu -0.02 8.15 10.02; Cu -0.02 -7.36 -10.72; Cu 3.78 -2.03 12.43; Cu 2.51 8.15 10.02; Cu -2.55 8.15 10.02; Cu 2.51 -7.36 -10.72; Cu -2.55 -7.36 -10.72; Cu -0.02 4.80 12.46; Cu 2.51 4.80 12.46; Cu -2.55 4.80 12.46; Cu 1.25 6.81 11.79; Cu -1.28 6.81 11.79; Cu 3.78 6.81 11.79; Cu -0.02 8.94 12.32; Cu 2.51 8.94 12.32; Cu -2.55 8.94 12.32"}, "run_times": ["relaxations with the learned potential PET-MAD, which propose the guest's sites, 3 runs (108 to 216 atoms): 167 to 373 s each on 16 vCPUs (AMD EPYC).", "r²SCAN relaxation, 4 runs (108 to 109 atoms): 78 to 178 s each on 8 vCPUs (AMD EPYC).", "r²SCAN single point, with a search for lower electronic states, in the DFT code (108 atoms): 354 s on 16 vCPUs (AMD EPYC).", "r²SCAN single point, with a search for lower electronic states, in the DFT code, 3 runs (108 to 216 atoms): 32 to 88 s each on one H200.", "PBEsol stresses of the perfect crystal, for its lattice, in the DFT code (1 atoms): 4 s on 16 vCPUs (AMD EPYC).", "PBEsol single point, with a search for lower electronic states, in the DFT code, 2 runs (108 atoms): 319 to 584 s each on 8 vCPUs (AMD EPYC).", "RPBE stresses of the perfect crystal, for its lattice, in the DFT code (1 atoms): 5 s on 16 vCPUs (AMD EPYC).", "RPBE single point, with a search for lower electronic states, in the DFT code, 2 runs (108 atoms): 466 to 612 s each on 8 vCPUs (AMD EPYC).", "r²SCAN relaxation (216 atoms): 10 s on one H200.", "r²SCAN relaxation, 16 runs (216 atoms): 131 to 465 s each on 16 vCPUs (AMD EPYC, Intel Xeon).", "r²SCAN single point, with a search for lower electronic states, in the DFT code, 7 runs (216 atoms): 642 to 1,894 s each on 32 vCPUs (AMD EPYC, Intel Xeon).", "PBEsol single point, with a search for lower electronic states, in the DFT code, 2 runs (216 atoms): 768 to 782 s each on 16 vCPUs (AMD EPYC).", "RPBE single point, with a search for lower electronic states, in the DFT code (216 atoms): 1,234 s on 16 vCPUs (AMD EPYC).", "RPBE single point, with a search for lower electronic states, in the DFT code, 2 runs (216 atoms): 25 to 34 s each on one H200.", "r²SCAN relaxation, 4 runs (216 to 217 atoms): 16 to 19 s each on one H100.", "r²SCAN single point, with a search for lower electronic states, in the DFT code, 3 runs (216 atoms): 80 to 89 s each on one H100.", "PBEsol single point, with a search for lower electronic states, in the DFT code, 2 runs (216 atoms): 34 to 39 s each on one H100.", "PBEsol single point, with a search for lower electronic states, in the DFT code (216 atoms): 34 s on one H200.", "RPBE single point, with a search for lower electronic states, in the DFT code, 2 runs (216 atoms): 38 to 40 s each on one H100."]}